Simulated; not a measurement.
{"reaction": "Si(CH3)4 + SiF2 → CH3Si(CH3)2SiF2CH3", "what": "Insertion in the gas: SiF2 inserts into the Si–CH3 bond.", "about": "One reaction of two uncharged molecules in the gas. The first is a precursor for atomic layer or chemical vapour deposition, a fragment of one or the product of its earlier exchanges, and the other a co-reactant, etchant, by-product or radical that it may meet. Such reactions run where doses overlap, and are only analogues of those on a surface. The reaction was listed by rule, so the same pair may react faster in another way, and its molecules may never have been made. Each is taken as a monomer, though some, such as BH3 and many of Al's, dimerise. Formulas show which atoms are joined, and no multiple bonds.", "method": {"program": "PySCF 2.15.1, in Gaussian basis sets with density fitting. Elements beyond Kr have scalar-relativistic core potentials, and lighter ones no relativity.", "search": "The learned potential OrbMol-v2 searched each molecule's shapes, conformers and spins. It sought the path from random guesses with the bonds half made, and by drawing the free molecules together, and followed each saddle down on both sides. Isomers of one complex are taken to interconvert freely.", "structures": "The lowest few forms of each molecule and the lowest path's saddles were relaxed in ωB97X-D3(BJ), in def2-TZVP with def2-SVP on C and H. So were that path's intermediates, and the reactants' complex and the deepest one where the potential binds them by over 34 kJ/mol, in one whole spin. That functional also gave the harmonic vibrations (by finite differences), the dipoles, the Mayer bond orders and the Hirshfeld charges, whose free atoms are spherical, spin-restricted Hartree–Fock ones.", "energies": "Single points on those structures in def2-TZVPD, with no counterpoise correction. ωB97M-V is the main method, and each molecule has the spin that is lowest in it. Open shells are unrestricted, and so is a singlet saddle, pair's complex or molecule with a partly filled d shell, where ωB97X-D3(BJ) finds that lower. Those states were tested for stability only in that functional, from which the others start. The d⁰ molecules of Cr, Ru and Os were tested too, unless a doubt says otherwise, but are taken as open shells only where all four functionals prefer that by 8 kJ/mol or more, since exact exchange favours it. Other singlet molecules are restricted and untested. r²SCAN has no exact exchange, and usually puts barriers too low. Spin–orbit coupling is left out, but for the levels of free O, OH and halogen atoms, which are from separate first-order PBE0 runs in our DFT code.", "CCSD(T)": "On restricted Hartree–Fock orbitals with a frozen core, in def2-TZVPP, plus MP2's change on going to def2-QZVPP. It isn't extrapolated to a complete basis. Transition metals' outer s and p shells, and the d shells of Ga to Br and In to I, are correlated in these valence bases with no counterpoise correction, which overbinds their saddles and complexes (by up to 26 kJ/mol, or 39%, in a few tests in MP2).", "thermal_terms": "Ideal gases at 1 bar, of rigid rotors with unscaled harmonic vibrations, each in one conformer. The entropy of modes under about 100 cm⁻¹ is damped by Grimme's formula. All the methods share these terms.", "rates": "Transition-state theory from the free reactants over each saddle, with Eckart's tunnelling. That is in series with their meeting, as hard spheres 5 Å across, and with the products' parting, by detailed balance with such a meeting (or for a single product, with its falling apart at kT/h). They're forward rates, in the limit of high pressure, with any complex in a steady state. An error of 10 kJ/mol changes one eightfold at 300 °C. The shared entropies' error can be tenfold too, and isn't in the spread."}, "known_errors": ["Against measurements on small molecules, ωB97M-V missed three of our five marks. Its reaction enthalpies are off by 7 kJ/mol on average (8%) in 27 cases with no transition metal, which passed, and by 20 (24%) in 14 with one, which missed. Its 16 rates of abstraction are off threefold on average, which passed. Its 12 other rates are off twentyfold, and their changes between like cases by 106%, which missed. The worst are its only two of transition metals: Ti(NMe2)4 with NH3 is ten million times too slow, for no known reason, and Fe(CO)4 with H2, which changes spin, 20,000 times too fast. Its 20 activation energies are off by 7 kJ/mol (42%), which missed. In that order CCSD(T), which lacks that Ti case, is off by 6%, 16%, elevenfold, eightfold and 21%. Four more cases have no calculated rate. Nearly all the rates are of silanes and germanes, and none is of Mo, W, Ru, Rh or Ir, nor of an exchange between centres, a silylation, an addition to an oxo or a transfer of O.", "In 47 random cases with a rate, most of them small, a separate search from other random starts gave one over ten times higher in 1 (2%), by 300,000 times, and over ten times lower in 2.", "DFT refines only the potential's lowest saddle for a stage, unless that fails. "], "molecules": {"Si(CH3)4": {"spin": "singlet", "reacting_bonds": ["Si–C 1.88 Å, order 1.12"], "charges_e": ["Si +0.39"], "dipole_D": 0.0, "symmetry_number": 12}, "SiF2": {"spin": "singlet", "dipole_D": 1.09, "symmetry_number": 2}, "CH3Si(CH3)2SiF2CH3": {"spin": "singlet", "reacting_bonds": ["Si–Si 2.33 Å, order 0.90", "Si–C 1.85 Å, order 1.13"], "charges_e": ["Si +0.29", "Si +0.40"], "dipole_D": 2.66, "symmetry_number": 1}}, "the_parted_bond_in_the_product": "Si–C 3.57 Å, order 0.00", "reaction_enthalpy_at_298_K_kJ_mol": {"ωB97M-V": -117.5, "PW6B95-D3(BJ)": -133.7, "PBE0-D3(BJ)": -150.6, "r²SCAN-D4": -152.7, "CCSD(T)": -131.5, "range": "35.2 kJ/mol, 26% of their mean size", "signs": "agree"}, "of_which_zero_point_kJ_mol": 6.9, "reaction_entropy_at_298_K_J_mol_K": -140.0, "ωB97M-V_reaction_free_energy_at_1_bar_kJ_mol": {"100 °C": -64.4, "200 °C": -49.3, "300 °C": -34.2, "400 °C": -19.2}, "paths": [{"whole_spin": "singlet", "tries": 128, "path": "The lowest found. A lower one may exist.", "stages": [{"saddle_between": "the reactants' complex and the product, by descents on the potential, whose saddle is like this one", "imaginary_mode_cm-1": "395i", "enthalpy_over_the_free_reactants_at_298_K_kJ_mol": {"ωB97M-V": 141.5, "PW6B95-D3(BJ)": 123.3, "PBE0-D3(BJ)": 112.8, "r²SCAN-D4": 106.1, "CCSD(T)": 139.7, "range": "35.4 kJ/mol, 28% of their mean size", "signs": "agree"}, "of_which_zero_point_kJ_mol": 5.7, "entropy_at_298_K_J_mol_K": -167.7, "parting": ["Si–C 2.28 Å, order 0.44"], "forming": ["Si–Si 2.37 Å, order 0.85", "Si–C 2.10 Å, order 0.69"], "charge_on_the_first_reactants_atoms_e": 0.14, "structure_Å": "C 0.00 0.00 0.00; H -0.43 0.97 0.28; H -0.85 -0.64 -0.31; H 0.64 0.09 -0.88; Si 1.75 0.25 1.45; C 2.11 1.85 0.52; H 1.29 2.58 0.57; H 2.98 2.31 1.01; H 2.37 1.69 -0.54; C 3.29 -0.78 1.18; H 3.20 -1.36 0.25; H 3.43 -1.50 2.00; H 4.18 -0.14 1.09; C 1.30 0.81 3.18; H 1.84 1.73 3.44; H 0.22 1.02 3.25; H 1.53 0.02 3.92; F 0.20 -2.73 0.26; Si 0.21 -1.56 1.38; F -1.32 -1.49 1.89"}]}], "rates": {"°C": [100, 200, 300, 400], "log10_rate_constant_cm3_per_molecule_and_s": {"ωB97M-V": [-35.0, -30.7, -27.8, -25.8], "PW6B95-D3(BJ)": [-32.4, -28.7, -26.2, -24.4], "PBE0-D3(BJ)": [-31.0, -27.5, -25.2, -23.6], "r²SCAN-D4": [-30.0, -26.8, -24.6, -23.1], "CCSD(T)": [-34.7, -30.5, -27.7, -25.7], "range": [5.0, 3.9, 3.2, 2.7]}, "ωB97M-V_log10_chance_per_collision": [-25.6, -21.3, -18.5, -16.5], "ωB97M-V_limited_at_300_°C_by": "a saddle", "ωB97M-V_tunnelling_factor_at_the_highest_saddle": [1.1, 1.1, 1.0, 1.0]}, "doubts": ["A single product has to lose its energy in collisions, so at a reactor's low pressure the rate can be far lower, or the product may fall apart in another way."], "run_times": ["search over shapes, conformers and spins, with the learned potential OrbMol-v2, 3 runs (3 to 20 atoms): 10 to 31 s each on 4 vCPUs (AMD EPYC).", "ωB97X-D3(BJ) relaxations and vibrations, and single points in four functionals, in PySCF, 2 runs (17 to 20 atoms): 282 to 1,204 s each on 8 vCPUs (AMD EPYC, Intel Xeon).", "ωB97X-D3(BJ) relaxations and vibrations, and single points in four functionals, in PySCF (3 atoms): 40 s on 4 vCPUs (AMD EPYC).", "search for a reaction's path, with the learned potential OrbMol-v2, 2 runs (20 atoms): 564 to 629 s each on 16 vCPUs (AMD EPYC).", "ωB97X-D3(BJ) saddle search and vibrations, and single points in four functionals, in PySCF (20 atoms): 1,129 s on 8 vCPUs (AMD EPYC).", "CCSD(T) in a triple-zeta basis, and MP2 in that and a quadruple-zeta one, in PySCF, 2 runs (20 atoms): 3,107 to 3,123 s each on 32 vCPUs (AMD EPYC).", "CCSD(T) in a triple-zeta basis, and MP2 in that and a quadruple-zeta one, in PySCF (17 atoms): 1,135 s on 16 vCPUs (AMD EPYC).", "CCSD(T) in a triple-zeta basis, and MP2 in that and a quadruple-zeta one, in PySCF (3 atoms): 43 s on 4 vCPUs (AMD EPYC)."]}